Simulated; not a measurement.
{"formula": "Rb2Gd4Ag4S9", "space_group": "C2/m", "property": "Bader charges", "method": {"name": "r²SCAN, with Bader's analysis of the density", "program": "our DFT code", "known_error": "In our tests on over 100 crystals, our DFT code's and VASP's mean charges of an element differed by 0.01 e in the median, and by about 0.3 e at most, in perchlorates, where our DFT code's match a calculation with all the electrons."}, "notes": ["Sites are numbered by element in the order of the structure's list, and are given only where an element's atoms differ by 0.05 e or more.", "A Bader charge is not an oxidation state: in a salt it's usually smaller, and in an alloy it also counts how the atoms share the space.", "Our own script averages the atoms' charges, and gives any maximum of the density on a bond between two like atoms of a non-metal or metalloid to those atoms.", "The remaining notes are on the crystal's structure and ground state.", "The gap in r²SCAN is typically 20 to 30% too narrow, by our tests.", "r²SCAN can choose the wrong magnetic order, or give one to a crystal that really has none."], "values": {"mean_charges_e": {"Rb": 0.83, "Ag": 0.32, "Gd": 1.93, "S": -1.19}, "charges_of_unlike_sites_e": {"Ag1": 0.28, "Ag2": 0.36, "S1": -1.39, "S2": -1.17, "S3": -1.25, "S4": -1.12, "S5": -1.1}, "mean_basin_volumes_Å3": {"Rb": 27.2, "Ag": 20.3, "Gd": 16.9, "S": 28.9}}, "structure": {"cell": {"a": 14.434, "b": 4.137, "c": 16.456, "beta": 109.44}, "sites": [["Rb", "4i", 0.033, 0, 0.772], ["Ag", "4i", 0.2443, 0, 0.2266], ["Ag", "4i", 0.4359, 0, 0.5488], ["Gd", "4i", 0.2347, 0, 0.6076], ["Gd", "4i", 0.3483, 0, 0.9457], ["S", "2a", 0, 0, 0], ["S", "4i", 0.1522, 0, 0.4264], ["S", "4i", 0.2898, 0, 0.0923], ["S", "4i", 0.3578, 0, 0.7798], ["S", "4i", 0.3826, 0, 0.3714]], "relaxed_in": "r²SCAN", "starting_structure": "a guess, made by putting other elements into another crystal's structure, and relaxing or resizing it with learned potentials"}, "ground_state": {"method": "r²SCAN", "program": "our DFT code", "energy_above_hull_meV_per_atom": 10, "magnetic_order": "antiferromagnetic"}, "run_times": {"this_property": ["Our DFT code, r²SCAN single point with Bader charges (19 atoms, 108 k-points, spin-polarised): 5.1 min on 16 vCPUs (Intel Xeon)."]}}